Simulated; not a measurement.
{"formula": "Sc6Ni5Ge", "space_group": "Cmmm", "property": "Bader charges", "method": {"name": "r²SCAN, with Bader's analysis of the density", "program": "our DFT code", "known_error": "In our tests on over 100 crystals, our DFT code's and VASP's mean charges of an element differed by 0.01 e in the median, and by about 0.3 e at most, in perchlorates, where our DFT code's match a calculation with all the electrons."}, "notes": ["Sites are numbered by element in the order of the structure's list, and are given only where an element's atoms differ by 0.05 e or more.", "A Bader charge is not an oxidation state: in a salt it's usually smaller, and in an alloy it also counts how the atoms share the space.", "Our own script averages the atoms' charges, and gives any maximum of the density on a bond between two like atoms of a non-metal or metalloid to those atoms.", "Electrons between the atoms, as in an electride, count as an atom's unless the density has a maximum there."], "structure": {"cell": {"a": 4.493, "b": 13.493, "c": 6.374}, "sites": [["Sc", "4k", 0, 0, 0.2406], ["Sc", "8n", 0, 0.3296, 0.2456], ["Ni", "2b", 0.5, 0, 0], ["Ni", "4i", 0, 0.1643, 0], ["Ni", "4j", 0, 0.167, 0.5], ["Ge", "2c", 0.5, 0, 0.5]], "relaxed_in": "r²SCAN", "starting_structure": "a guess, made by putting other elements into a known structure and scaling its cell"}, "values": {"mean_charges_e": {"Sc": 1.49, "Ni": -1.46, "Ge": -1.63}, "charges_of_unlike_sites_e": {"Ni1": -1.41, "Ni2": -1.57, "Ni3": -1.38}, "mean_basin_volumes_Å3": {"Sc": 10.9, "Ni": 20.6, "Ge": 24.6}}, "ground_state": {"method": "r²SCAN", "program": "our DFT code", "energy_above_hull_meV_per_atom": 57, "magnetic_order": "none"}, "notes_on_the_results": {"notes": ["The remaining notes are on the crystal's structure and ground state.", "The crystal's relaxation began in space group P2/m with 12 atoms in the primitive cell, and ended within 0.03 Å of the higher symmetry of space group Cmmm."]}, "run_times": {"this_property": ["Our DFT code, r²SCAN single point with Bader charges (12 atoms, 480 k-points): 26 s on 16 vCPUs (AMD EPYC)."]}}